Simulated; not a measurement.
{"material": "Fm-3m CoSi₂(111) on P4₂/nmc ZrO₂(101)", "family": "metals on semiconductors and insulators", "design": {"substrate": "ZrO2 P4_2/nmc", "film": "CoSi2", "fit": 1}, "method": "One abrupt interface between two stoichiometric slabs in vacuum, at 0 K, with the film strained to the substrate. Indices are on the axes of each space group's standard setting. Each crystal was relaxed beforehand in r²SCAN+rVV10 in VASP. The learned potential PET-MAD ranked its faces and endings, and with D3 chose the arrangement, and but for magnetic metals and some other magnets set the film's thinning and inner displacements and each slab's far face, which DFT holds as they are. r²SCAN+rVV10 in our DFT code (PAW, 480 eV, dipole correction) relaxed up to 6 Å on each side of the interface, and the same atoms of each slab alone, for up to three pairs of endings. The values are those of the pair with the highest work of separation less the cost of its two cuts, which is the potential's less what the bare slabs gain in DFT. Band edges are those of the unstrained bulk crystals in HSE06, plus any spin–orbit shift from r²SCAN in VASP, lined up by the atoms' potentials in each slab's middle, and followed to the interface along any field there.", "check_against_measurements": {"summary": "The barriers were compared with published measurements on 249 pairs, whatever face was measured and with a pair's two barriers related by its measured gap, and were 0.45 eV off for electrons and 0.53 for holes (root mean square), with the largest misses on wide gaps. Their differences between two substrates under one metal beat predicting none, though for electrons only narrowly without the gaps of over 5 eV, but those between two metals on one substrate didn't: they were 0.44 eV off against 0.38, though 70% of those measured at 0.2 eV or more had the right sign. The works were compared with those of 62 pairs, mostly from liquid drops on ceramics or glass and then raised by 28% (the median by which the solid metals' calculated surface energies exceed their liquids' measured surface tensions), and were 0.76 J/m² too high on average, most of all on nitrides, SiC and diamond, and their differences were worse than predicting none (1.04 against 0.54 J/m²). The dipole is unchecked. Where two metals' barriers were calculated to differ by 0.65 eV or more, the measured difference was typically a third of that, so a ranking of metals is the calculation's, and may not hold in real contacts. The 25 electron barriers that were calculated at 0.6 eV or less, with 1.5 eV or more for holes, were 0.5 eV too low on average. About a fifth of the library was added after this comparison: most of its magnets, ordered alloys and semimetals, every crystal of over 24 atoms, and those with Pr, Nd or a noble gas. Eleven electron barriers with those metals, seven of them Cr's, were then 0.77 eV off, or 0.43 without Cr on BN, which was 2.2 eV too low. Three more were stopped unfinished.", "properties": {"electron barrier": {"bar": "missed, with an error in a change of substrate of 0.63 eV, against a bar of 0.40 and 1.31 for predicting no change", "least_change_taken_as_resolved": "0.65 eV"}, "hole barrier": {"bar": "missed, with an error in a change of substrate of 0.80 eV, against a bar of 0.40 and 1.71 for predicting no change", "least_change_taken_as_resolved": "0.8 eV"}}, "failed": {"a barrier's change between two metals on one substrate": "an error of 0.44 eV, against a bar of 0.40 and 0.38 for predicting no change", "work of separation": "an error in a change of 1.04 J/m², against a bar of 0.45 and 0.54 for predicting no change"}}, "known_limit": "Against measurements of liquid metals on crystals with a gap, this method's works of separation did worse than predicting no change. They are those of ideal, clean faces, and can be many times the measured ones, above all on diamond, SiC and nitrides.", "warnings": ["Nothing tests how far the two crystals would react in time, or whether this interface could be grown. Other faces, endings or oxygen contents can give very different values."], "substrate": {"formula": "ZrO2", "space_group": "P4_2/nmc", "lattice_lengths_A": [3.596, 3.596, 5.201], "face": "(101)", "cells_in_the_ending": 1, "outer_planes_before_relaxing": "O₂, Zr₂ at 0.9 Å, O₂ at 1.6 Å, O₂ at 3.1 Å", "on_the_relaxed_bare_face": "each element's outermost atom lies at a depth of 0.0 Å for O and 0.8 Å for Zr", "hse06_gap_eV": 5.69, "r2scan_rvv10_gap_without_spin_orbit_coupling_eV": 4.58, "spin_orbit_coupling_included": true, "bare_ionisation_energy_eV": 8.27, "bare_electron_affinity_eV": 2.57}, "film": {"formula": "CoSi2", "space_group": "Fm-3m", "lattice_lengths_A": [5.308, 5.308, 5.308], "face": "(111)", "cells_in_the_ending": 1, "outer_planes_before_relaxing": "Si, Co at 0.8 Å, Si at 1.5 Å", "on_the_relaxed_bare_face": "each element's outermost atom lies at a depth of 0.0 Å for Si and 0.8 Å for Co", "note": "The lattice lengths are the unstrained crystal's, and the bare levels the strained film's.", "bare_work_function_eV": 5.15}, "fit": "2 cells of CoSi₂(111) on 1 of ZrO₂(101), with [10-1] along [010], in 22.7 Å² and 66 atoms; the film is strained by −2.7% and −4.2% in the plane and +3.1% along its normal", "values": {"electron_barrier_eV": 1.4, "hole_barrier_eV": 4.29, "work_of_separation_J_per_m2": 1.87, "shortest_distance_across_A": 1.72, "interface_dipole_eV": 1.17}, "standard_errors": {}, "definitions": {"electron_barrier_eV": "The substrate's conduction edge less the Fermi level.", "hole_barrier_eV": "The Fermi level less the substrate's valence edge.", "work_of_separation_J_per_m2": "The energy to part the interface into two relaxed slabs, with the film still strained.", "shortest_distance_across_A": "The shortest distance between an atom of the substrate and one of the film.", "interface_dipole_eV": "How far joining raises the film's levels against the substrate's, from where a common vacuum level puts them."}, "search": ["the learned potential PET-MAD, with D3's dispersion, relaxed 32 placings, and has a work of separation of 2.02 J/m² for this one", "ZrO₂ ends, before relaxing and in one cell of its face, in O₂, Zr₂ at 0.9 Å, O₂ at 1.6 Å, O₂ at 3.1 Å", "CoSi₂ ends, before relaxing and in one cell of its face, in Si, Co at 0.8 Å, Si at 1.5 Å"], "other_endings": [], "bonding": "shortest distance across 1.72 Å (Si–O, the film's atom first); contacts within 1.17 times their covalent radii and 0.7 Å of both atoms' shortest: Si–O 8.8 per nm² at 1.72–1.82 Å, Co–Zr 8.8 per nm² at 2.99–3.32 Å", "structure": {"cell_A": [[3.596, 0.0, 0.0], [0.0, 6.323, 0.0], [0.0, 0.0, 46.08]], "symbols": "O O Zr Zr O O O O Zr Zr O O O O Zr Zr O O O O Zr Zr O O O O Zr Zr O O O O Zr Zr O O O O Zr Zr O O Si Co Si Si Co Si Si Co Si Si Co Si Si Co Si Si Co Si Si Co Si Si Co Si", "substrate_atoms": 42, "positions_from_the_learned_potential_A": [[1.78, 5.76, 7.12], [0.0, 2.26, 7.34], [0.02, 4.58, 8.07], [1.79, 1.31, 7.95], [1.8, 3.7, 8.64], [3.59, 0.11, 8.9], [1.79, 1.54, 10.03], [0.0, 4.3, 10.3], [0.0, 0.29, 10.95], [1.8, 3.41, 10.89], [1.8, 5.74, 11.52], [3.59, 2.17, 11.8], [1.8, 3.61, 12.98], [0.0, 0.02, 13.28], [0.0, 2.33, 13.87], [1.8, 5.49, 13.87], [1.8, 1.47, 14.46], [0.0, 4.21, 14.76], [1.8, 5.66, 15.94], [0.0, 2.07, 16.24], [0.0, 4.37, 16.83], [1.8, 1.21, 16.83], [1.8, 3.52, 17.42], [0.0, 6.25, 17.71], [1.8, 1.38, 18.9], [0.0, 4.11, 19.19], [0.0, 0.09, 19.79], [1.8, 3.26, 19.79], [1.8, 5.56, 20.38], [0.0, 1.97, 20.67], [1.8, 3.4, 21.87], [3.59, 6.2, 22.18], [3.59, 2.12, 22.72], [1.79, 5.29, 22.7], [1.79, 1.31, 23.41], [3.6, 4.04, 23.57], [1.8, 5.44, 24.81], [3.59, 1.98, 25.16], [3.59, 4.21, 25.6], [1.79, 1.05, 25.71], [1.79, 3.33, 26.3], [3.59, 6.15, 26.44], [1.79, 5.32, 38.96], [1.79, 1.09, 38.28], [3.59, 0.03, 37.41], [1.8, 1.1, 35.96], [3.59, 0.03, 35.11], [1.8, 5.28, 34.27], [3.59, 0.02, 32.81], [1.79, 5.3, 31.98], [1.8, 1.06, 31.1], [1.79, 5.29, 29.67], [1.79, 1.08, 28.77], [3.59, 6.29, 28.16], [3.59, 2.16, 38.96], [3.59, 4.25, 38.28], [1.8, 3.19, 37.41], [3.59, 4.26, 35.96], [1.8, 3.19, 35.11], [3.59, 2.12, 34.27], [1.8, 3.19, 32.8], [3.59, 2.11, 31.98], [3.59, 4.21, 31.15], [3.59, 2.11, 29.68], [3.59, 4.2, 28.9], [1.79, 3.18, 28.1]], "relaxed_positions_A": [[1.78, 5.76, 7.12], [0.0, 2.26, 7.34], [0.02, 4.58, 8.07], [1.79, 1.31, 7.95], [1.8, 3.7, 8.64], [3.59, 0.11, 8.9], [1.79, 1.54, 10.03], [0.0, 4.3, 10.3], [0.0, 0.29, 10.95], [1.8, 3.41, 10.89], [1.8, 5.74, 11.52], [3.59, 2.17, 11.8], [1.8, 3.61, 12.98], [0.0, 0.02, 13.28], [0.0, 2.33, 13.87], [1.8, 5.49, 13.87], [1.8, 1.47, 14.46], [0.0, 4.21, 14.76], [1.8, 5.66, 15.94], [0.0, 2.07, 16.24], [0.0, 4.37, 16.83], [1.8, 1.21, 16.83], [1.8, 3.52, 17.42], [0.0, 6.25, 17.71], [1.8, 1.38, 18.9], [0.0, 4.11, 19.19], [0.0, 0.09, 19.79], [1.8, 3.26, 19.79], [1.8, 5.56, 20.38], [0.0, 1.97, 20.67], [1.8, 3.43, 21.85], [3.6, 6.16, 22.14], [3.59, 2.12, 22.74], [1.8, 5.31, 22.74], [1.8, 1.27, 23.32], [3.6, 4.02, 23.6], [1.8, 5.44, 24.83], [3.6, 1.93, 25.14], [3.59, 4.2, 25.63], [1.8, 1.05, 25.82], [1.8, 3.29, 26.28], [3.6, 6.13, 26.45], [1.8, 5.31, 39.05], [1.8, 1.08, 38.36], [3.59, 0.02, 37.5], [1.8, 1.09, 36.04], [3.59, 0.02, 35.2], [1.8, 5.28, 34.35], [3.6, 0.02, 32.89], [1.8, 5.29, 32.05], [1.8, 1.04, 31.16], [1.8, 5.28, 29.72], [1.8, 1.07, 28.81], [3.6, 6.27, 28.17], [3.59, 2.15, 39.05], [3.59, 4.25, 38.36], [1.8, 3.18, 37.5], [3.6, 4.25, 36.04], [1.8, 3.18, 35.2], [3.6, 2.11, 34.35], [1.8, 3.18, 32.88], [3.6, 2.09, 32.05], [3.6, 4.2, 31.22], [3.6, 2.1, 29.74], [3.6, 4.18, 28.95], [1.8, 3.18, 28.09]], "largest_force_eV_per_A": 0.037}, "run_times": ["structure search with the learned potential PET-MAD and D3 (66 atoms): 157 s on 16 vCPUs (AMD EPYC).", "r²SCAN+rVV10 potentials and edges of a bulk crystal in our DFT code (6 atoms): 4 s on 16 vCPUs (AMD EPYC).", "HSE06 band edges of a bulk crystal in our DFT code (6 atoms): 6 s on 16 vCPUs (AMD EPYC).", "r²SCAN+rVV10 relaxation of a slab in our DFT code, 3 runs (24 to 66 atoms): 56 to 342 s each on 16 vCPUs (AMD EPYC).", "r²SCAN+rVV10 single point of a slab in our DFT code, 3 runs (24 to 66 atoms): 21 to 383 s each on 16 vCPUs (AMD EPYC)."]}